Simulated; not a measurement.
{"title": "Ordered monolayers of R–PO(OH)₂ (R = octyl) on bare rutile TiO₂(110)", "method": "Plane-wave PAW DFT in VASP 6.6.1, at 0 K with no vibrations. rev-vdW-DF2 relaxed the structures, and r²SCAN+rVV10, optB88-vdW and BEEF-vdW are single points on those. The three vdW-DFs use VASP's recommended PAW datasets at 500 eV, and r²SCAN+rVV10 harder ones at 600 eV. The single points have real-space projectors, a dipole correction and on a metal a finer mesh of k-points than the relaxations. Smearing is Gaussian, of 0.15 eV on a metal and otherwise 0.03, and energies are extrapolated to none. At each density, rigid molecules with extended chains were packed from random starts, the learned potential PET-MAD-S with D3 relaxed and varied the best of those, and DFT relaxed the lowest few. The free molecule is the lowest of up to four conformers, with its chain extended. A second search on the potential began from the lowest arrangements of the heads and their protons that it had found with ethyl tails.", "known_errors": "This kind of calculation missed our marks against measured monolayers, each of which was compared at its measured density, or else at the one with the lowest energy per molecule. For 33 layers the change of work function was off by 0.5 to 0.6 eV (69 to 87%, by the functional), mostly too negative, which is about as poor as guessing one value. Only 8 of those were measured from a clean face, and there rev-vdW-DF2 was off by 0.4 eV (56%). The tilts of 22 were off by 23° (109%), mostly too large. The thicknesses of 13 were off by 18%, and the densities of 18 by 19%, both mostly too small. The energies are unchecked. A second, harder search of 55 random layers found a packing over 0.1 eV lower for 3 of them, by up to 0.3 eV (16%). It moved their changes of work function, which depend strongly on the packing, by about 0.14 eV (12%) on average, and by up to 1.6 eV. Finer k-points moved 16 layers' energies by at most 0.02 eV (0.3% on average). The layer is a perfect crystal with at most three molecules in its cell, on a flat face. So small a cell can space the heads unevenly, which overstates a layer's crowding. A real layer has disordered chains, domains and pinholes, and may rebuild the face, as thiolates do on Cu, Ag and Au by binding adatoms. The search started from the stated form of the head, with acidic protons free to move, so another form may be lower. No barrier to forming the layer, or to its falling apart, was calculated. The energies leave out the entropy that a gas loses on binding, and any solvent, so they don't by themselves say which density forms. ", "face": {"name": "bare rutile TiO₂(110)", "made": "The slab was cut from the bulk crystal, with 3 trilayers, of which the lowest is held. Its back has split water, which stands in for the crystal below. It keeps the lattice constants of r²SCAN+rVV10, and was relaxed again in each layer's own cell.", "caveat": "Binding on this face swings with the number of layers. On the bare slab, split water is bound about 0.1 eV (8%) more strongly than the mean for six and seven layers, and NH₃ within 2% of it. The slab's highest filled level lies in its lower half, about 0.3 eV inside the upper half's gap."}, "molecule": {"formula": "C₈H₁₉O₃P", "smiles": "OP(=O)(O)CCCCCCCC", "R": "octyl"}, "equation": "R–PO(OH)₂ → RPO₃H* + H*", "notation": "* marks what is on the face, and a negative energy is downhill from the clean face and the gas. The H* is on one of the face's anions. A tilt is from the face's normal, and the thickness runs from the clean face's highest atom to each molecule's highest, both other than H, and is averaged over the cell's molecules. The change of work function is that of the vacuum level over the face, against that under the slab. It leaves out band bending.", "layers": [{"molecules_per_nm²": 5.23, "area_per_molecule_Å²": 19.1, "molecules_in_the_cell": 2, "k_points": "3×3", "energy_of_the_equation_per_molecule_eV": {"rev-vdW-DF2": -2.44, "r²SCAN+rVV10": -2.67, "optB88-vdW": -2.87, "BEEF-vdW": -1.7}, "energy_per_area_in_rev-vdW-DF2_eV_per_nm²": -12.7, "change_of_work_function_eV": {"rev-vdW-DF2": -1.15, "r²SCAN+rVV10": -1.13, "optB88-vdW": -1.15, "BEEF-vdW": -1.08}, "tilt_of_each_tail_degrees": [23, 24], "thickness_Å": 12.0, "gauche_bonds_within_the_cell's_tails": 0, "each_molecule's_bonds_to_the_face_Å": ["O–Ti 2.04, O–Ti 2.05", "none"], "packings_relaxed_with_the_potential": 476, "DFT's_other_packings_above_it_eV_per_molecule": [0.02, 0.03], "notes_on_the_results": {"doubts": ["Not every molecule has a bond to the face, going by distances.", "Protons moved as it relaxed. In each cell the molecules have given 1 to the face, where by the equation they give 2. The values are of the relaxed structure."]}}, {"molecules_per_nm²": 3.49, "area_per_molecule_Å²": 28.7, "molecules_in_the_cell": 2, "k_points": "2×3", "energy_of_the_equation_per_molecule_eV": {"rev-vdW-DF2": -2.93, "r²SCAN+rVV10": -3.2, "optB88-vdW": -3.35, "BEEF-vdW": -2.21}, "energy_per_area_in_rev-vdW-DF2_eV_per_nm²": -10.2, "change_of_work_function_eV": {"rev-vdW-DF2": -1.47, "r²SCAN+rVV10": -1.49, "optB88-vdW": -1.47, "BEEF-vdW": -1.42}, "tilt_of_each_tail_degrees": [52, 53], "thickness_Å": 8.3, "gauche_bonds_within_the_cell's_tails": 0, "each_molecule's_bonds_to_the_face_Å": ["O–Ti 2.12, O–Ti 2.14", "O–Ti 1.99"], "packings_relaxed_with_the_potential": 480, "DFT's_other_packings_above_it_eV_per_molecule": [0.02, 0.21], "notes_on_the_results": {"doubts": ["Protons moved as it relaxed. In each cell the molecules have given 1 to the face, where by the equation they give 2. The values are of the relaxed structure."]}}, {"molecules_per_nm²": 2.61, "area_per_molecule_Å²": 38.3, "molecules_in_the_cell": 1, "k_points": "3×3", "energy_of_the_equation_per_molecule_eV": {"rev-vdW-DF2": -3.14, "r²SCAN+rVV10": -3.44, "optB88-vdW": -3.55, "BEEF-vdW": -2.4}, "energy_per_area_in_rev-vdW-DF2_eV_per_nm²": -8.2, "change_of_work_function_eV": {"rev-vdW-DF2": -1.19, "r²SCAN+rVV10": -1.19, "optB88-vdW": -1.19, "BEEF-vdW": -1.12}, "tilt_of_each_tail_degrees": [64], "thickness_Å": 6.5, "gauche_bonds_within_the_cell's_tails": 0, "each_molecule's_bonds_to_the_face_Å": ["O–Ti 1.98, O–Ti 2.10"], "packings_relaxed_with_the_potential": 240, "DFT's_other_packings_above_it_eV_per_molecule": [0.0, 0.07]}], "between_the_densities": {"molecules_per_nm²_with_the_lowest_energy_per_molecule": {"rev-vdW-DF2": 2.61, "r²SCAN+rVV10": 2.61, "optB88-vdW": 2.61, "BEEF-vdW": 2.61}, "one_density_is_within_0.05_eV_of_the_lowest_in_every_method": true, "energy_of_each_added_molecule_eV": {"from 2.61 to 3.49 per nm²": {"rev-vdW-DF2": -2.3, "r²SCAN+rVV10": -2.5, "optB88-vdW": -2.8, "BEEF-vdW": -1.6}, "from 3.49 to 5.23 per nm²": {"rev-vdW-DF2": -1.5, "r²SCAN+rVV10": -1.6, "optB88-vdW": -1.9, "BEEF-vdW": -0.7}}, "note": "An added molecule's energy is a small difference between two layers, which magnifies their errors several times."}, "structure_of_one_layer": {"molecules_per_nm²": 3.49, "cell_Å": [[-8.591, 1.743, 0.0], [1.449, -6.973, 0.0], [0.0, 0.0, 42.0]], "atoms_Å": ["O -8.49 1.58 1.39 held", "H -6.45 -4.73 1.00 held", "O -4.30 0.87 2.00 held", "H -3.32 -5.46 1.43 held", "Ti -4.76 -3.49 3.27 held", "Ti -1.66 -5.23 3.27 held", "O -1.94 0.15 3.27 held", "O -2.82 -3.64 3.27 held", "O -4.30 0.87 4.54 held", "O -8.56 1.72 5.31", "Ti -4.27 0.85 6.57", "Ti -3.54 -2.64 6.54", "O -2.38 -4.22 6.58", "O -0.89 -6.28 6.52", "O -8.59 1.76 7.88", "O -4.27 0.83 8.53", "Ti -8.55 1.69 9.80", "Ti -1.62 -5.31 9.77", "O -1.92 0.10 9.88", "O -2.78 -3.68 9.78", "O -4.22 0.86 11.08", "O -4.66 -3.65 1.39 held", "H -4.07 -2.98 1.00 held", "O -0.47 -4.36 2.00 held", "H -0.94 -3.72 1.43 held", "Ti -2.38 -1.74 3.27 held", "Ti 0.72 -3.49 3.27 held", "O -6.70 -3.33 3.27 held", "O -0.44 -1.90 3.27 held", "O -0.47 -4.36 4.54 held", "O -4.73 -3.51 5.32", "Ti -0.43 -4.38 6.62", "Ti -1.16 -0.88 6.53", "O -0.00 -2.48 6.58", "O -7.09 -2.78 6.52", "O -4.76 -3.49 7.88", "O -0.38 -4.44 8.53", "Ti -4.71 -3.53 9.83", "Ti -7.73 -1.73 9.88", "O -6.68 -3.39 9.96", "O -0.37 -1.93 9.76", "O -0.50 -4.30 11.13", "O -2.28 -1.90 1.39 held", "H -1.69 -1.24 1.00 held", "O -6.68 -0.87 2.00 held", "H -7.15 -0.23 1.43 held", "Ti 0.00 0.00 3.27 held", "Ti -5.49 0.00 3.27 held", "O -4.32 -1.59 3.27 held", "O -5.20 -5.38 3.27 held", "O -6.68 -0.87 4.54 held", "O -2.35 -1.77 5.31", "Ti -6.65 -0.89 6.62", "Ti -5.92 -4.36 6.56", "O -6.22 1.01 6.57", "O -4.71 -1.04 6.53", "O -2.36 -1.75 7.86", "O -6.61 -0.94 8.54", "Ti -2.33 -1.83 9.76", "Ti -5.41 -0.00 9.98", "O -4.26 -1.64 9.93", "O -5.19 -5.43 9.86", "O -6.63 -0.90 11.12", "O -2.53 0.30 12.99", "P -1.44 -0.78 12.66", "O -2.05 -1.95 11.86", "O -0.21 -0.18 11.92", "C -0.93 -1.24 14.32", "C 0.08 -2.38 14.46", "C 0.36 -2.67 15.95", "C 1.31 -3.85 16.16", "C 1.54 -4.21 17.63", "C 2.45 -5.43 17.79", "C 2.71 -5.83 19.24", "C 3.59 -7.08 19.36", "H -1.01 -3.63 11.65", "H -1.85 -1.47 14.88", "H -0.52 -0.31 14.76", "H 1.02 -2.12 13.95", "H -0.29 -3.30 13.98", "H -0.60 -2.88 16.46", "H 0.77 -1.76 16.42", "H 2.27 -3.62 15.68", "H 0.91 -4.73 15.63", "H 1.99 -3.35 18.16", "H 0.57 -4.40 18.13", "H 1.99 -6.29 17.25", "H 3.41 -5.24 17.29", "H 1.74 -6.01 19.75", "H 3.18 -4.99 19.77", "H 3.78 -7.35 20.41", "H 4.56 -6.92 18.87", "H 3.11 -7.94 18.87", "O -4.59 -3.64 11.81", "P -5.04 -3.10 13.16", "O -5.20 -1.53 13.19", "O -6.41 -3.74 13.56", "C -3.83 -3.49 14.42", "C -3.80 -4.97 14.80", "C -2.66 -5.24 15.79", "C -2.63 -6.67 16.33", "C -1.51 -6.87 17.35", "C -1.48 -8.27 17.97", "C -0.35 -8.46 18.98", "C -0.33 -9.85 19.60", "H -5.81 -1.21 12.43", "H -4.04 -2.86 15.30", "H -2.86 -3.18 14.00", "H -3.66 -5.60 13.89", "H -4.76 -5.26 15.25", "H -2.75 -4.53 16.64", "H -1.69 -5.02 15.29", "H -2.52 -7.37 15.48", "H -3.60 -6.90 16.80", "H -0.53 -6.66 16.87", "H -1.61 -6.12 18.16", "H -2.45 -8.48 18.45", "H -1.37 -9.03 17.17", "H -0.45 -7.70 19.78", "H 0.62 -8.25 18.49", "H 0.50 -9.98 20.31", "H -0.22 -10.63 18.82", "H -1.27 -10.06 20.14", "H -3.22 0.51 12.27", "H -6.77 -4.39 12.83"]}, "run_times": ["rev-vdW-DF2 relaxation of a molecule in VASP, with the learned potential PET-MAD-S choosing the steps, 4 runs (31 atoms): 406 to 775 s each on 32 vCPUs (AMD EPYC).", "single points of a molecule in VASP, in rev-vdW-DF2, optB88-vdW, BEEF-vdW (31 atoms): 419 s on 32 vCPUs (AMD EPYC).", "single points of a molecule in VASP, in r²SCAN+rVV10 (31 atoms): 472 s on 32 vCPUs (AMD EPYC).", "search over packings with the learned potential PET-MAD-S and D3, 20 runs (68 to 125 atoms): 470 to 2,052 s each on 32 vCPUs (AMD EPYC, Intel Xeon).", "rev-vdW-DF2 relaxation in VASP, with the learned potential PET-MAD-S choosing the steps, 12 runs (63 to 125 atoms): 504 to 1,355 s each on 32 vCPUs (AMD EPYC, Intel Xeon).", "rev-vdW-DF2 relaxation in VASP, with the learned potential PET-MAD-S choosing the steps, 4 runs (42 atoms): 548 to 993 s each on 16 vCPUs (AMD EPYC).", "single points in VASP, in rev-vdW-DF2, optB88-vdW, BEEF-vdW, 4 runs (63 to 125 atoms): 499 to 683 s each on 32 vCPUs (AMD EPYC, Intel Xeon).", "single points in VASP, in r²SCAN+rVV10, 5 runs (42 to 125 atoms): 872 to 2,686 s each on 32 vCPUs (AMD EPYC, Intel Xeon).", "single points in VASP, in rev-vdW-DF2, with spin, 3 runs (73 to 125 atoms): 391 to 735 s each on 32 vCPUs (AMD EPYC).", "single points in VASP, in rev-vdW-DF2, optB88-vdW, BEEF-vdW (42 atoms): 627 s on 16 vCPUs (AMD EPYC).", "search over packings with the learned potential PET-MAD-S and D3, 10 runs (55 to 73 atoms): 195 to 577 s each on 16 vCPUs (AMD EPYC, Intel Xeon)."]}